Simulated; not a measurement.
{"material": "Fm-3m TiN(100) on Pnma CuSbS₂(001)", "family": "metals on semiconductors and insulators", "design": {"substrate": "CuSbS2", "film": "TiN", "fit": 1}, "method": "One abrupt interface between two stoichiometric slabs in vacuum, at 0 K, with the film strained to the substrate. Indices are on the axes of each space group's standard setting. Each crystal was relaxed beforehand in r²SCAN+rVV10 in VASP. The learned potential PET-MAD ranked its faces and endings, and with D3 chose the arrangement, and but for magnetic metals and some other magnets set the film's thinning and inner displacements and each slab's far face, which DFT holds as they are. r²SCAN+rVV10 in our DFT code (PAW, 480 eV, dipole correction) relaxed up to 6 Å on each side of the interface, and the same atoms of each slab alone, for up to three pairs of endings. The values are those of the pair with the highest work of separation less the cost of its two cuts, which is the potential's less what the bare slabs gain in DFT. Band edges are those of the unstrained bulk crystals in HSE06, plus any spin–orbit shift from r²SCAN in VASP, lined up by the atoms' potentials in each slab's middle, and followed to the interface along any field there.", "check_against_measurements": {"summary": "The barriers were compared with published measurements on 249 pairs, whatever face was measured and with a pair's two barriers related by its measured gap, and were 0.45 eV off for electrons and 0.53 for holes (root mean square), with the largest misses on wide gaps. Their differences between two substrates under one metal beat predicting none, though for electrons only narrowly without the gaps of over 5 eV, but those between two metals on one substrate didn't: they were 0.44 eV off against 0.38, though 70% of those measured at 0.2 eV or more had the right sign. The works were compared with those of 62 pairs, mostly from liquid drops on ceramics or glass and then raised by 28% (the median by which the solid metals' calculated surface energies exceed their liquids' measured surface tensions), and were 0.76 J/m² too high on average, most of all on nitrides, SiC and diamond, and their differences were worse than predicting none (1.04 against 0.54 J/m²). The dipole is unchecked. Where two metals' barriers were calculated to differ by 0.65 eV or more, the measured difference was typically a third of that, so a ranking of metals is the calculation's, and may not hold in real contacts. The 25 electron barriers that were calculated at 0.6 eV or less, with 1.5 eV or more for holes, were 0.5 eV too low on average. About a fifth of the library was added after this comparison: most of its magnets, ordered alloys and semimetals, every crystal of over 24 atoms, and those with Pr, Nd or a noble gas. Eleven electron barriers with those metals, seven of them Cr's, were then 0.77 eV off, or 0.43 without Cr on BN, which was 2.2 eV too low. Three more were stopped unfinished.", "properties": {"electron barrier": {"bar": "missed, with an error in a change of substrate of 0.63 eV, against a bar of 0.40 and 1.31 for predicting no change", "least_change_taken_as_resolved": "0.65 eV"}, "hole barrier": {"bar": "missed, with an error in a change of substrate of 0.80 eV, against a bar of 0.40 and 1.71 for predicting no change", "least_change_taken_as_resolved": "0.8 eV"}}, "failed": {"a barrier's change between two metals on one substrate": "an error of 0.44 eV, against a bar of 0.40 and 0.38 for predicting no change", "work of separation": "an error in a change of 1.04 J/m², against a bar of 0.45 and 0.54 for predicting no change"}}, "known_limit": "Against measurements of liquid metals on crystals with a gap, this method's works of separation did worse than predicting no change. They are those of ideal, clean faces, and can be many times the measured ones, above all on diamond, SiC and nitrides.", "warnings": ["Nothing tests whether the two crystals would react, or whether this interface could be grown. Other faces, endings or oxygen contents can give very different values."], "substrate": {"formula": "CuSbS2", "space_group": "Pnma", "lattice_lengths_A": [6.042, 3.769, 14.415], "face": "(001)", "cells_in_the_ending": 1, "outer_planes_before_relaxing": "CuS, S at 1.2 Å, Sb at 1.7 Å", "hse06_gap_eV": 1.64, "r2scan_rvv10_gap_without_spin_orbit_coupling_eV": 1.0, "spin_orbit_coupling_included": true, "bare_ionisation_energy_eV": 5.86, "bare_electron_affinity_eV": 4.22}, "film": {"formula": "TiN", "space_group": "Fm-3m", "lattice_lengths_A": [4.233, 4.233, 4.233], "face": "(100)", "cells_in_the_ending": 1, "outer_planes_before_relaxing": "TiN, TiN at 2.1 Å", "note": "The lattice lengths are the unstrained crystal's, and the bare levels the strained film's.", "bare_work_function_eV": 2.86}, "fit": "10 cells of TiN(100) on 4 of CuSbS₂(001), with [011] along [100], in 91.1 Å² and 248 atoms; the film is strained by +0.9% and +0.7% in the plane and −0.1% along its normal", "values": {"electron_barrier_eV": 0.38, "hole_barrier_eV": 1.26, "work_of_separation_J_per_m2": 1.01, "shortest_distance_across_A": 2.58, "interface_dipole_eV": -1.74}, "standard_errors": {}, "definitions": {"electron_barrier_eV": "The substrate's conduction edge less the Fermi level.", "hole_barrier_eV": "The Fermi level less the substrate's valence edge.", "work_of_separation_J_per_m2": "The energy to part the interface into two relaxed slabs, with the film still strained.", "shortest_distance_across_A": "The shortest distance between an atom of the substrate and one of the film.", "interface_dipole_eV": "How far joining raises the film's levels against the substrate's, from where a common vacuum level puts them."}, "search": ["the learned potential PET-MAD, with D3's dispersion, relaxed 32 placings of 2 pairs of endings, and has a work of separation of 1.05 J/m² for this one", "CuSbS₂ ends, before relaxing and in one cell of its face, in CuS, S at 1.2 Å, Sb at 1.7 Å", "TiN ends, before relaxing and in one cell of its face, in TiN, TiN at 2.1 Å"], "other_endings": ["in the same DFT with CuSbS₂ ending in Sb, S at 0.5 Å, CuS at 1.6 Å, which ranks 0.05 J/m² behind: electron barrier 0.53 eV, hole barrier 1.11 eV, dipole −1.14 eV and work of separation 0.95 J/m² (its joined cell's furthest atom, of Sb, moved 0.52 Å)"], "bonding": "shortest distance across 2.58 Å (Ti–S, the film's atom first); contacts within 1.17 times their covalent radii and 0.7 Å of both atoms' shortest: Ti–S 7.7 per nm² at 2.58–3.07 Å", "structure": {"cell_A": [[0.0, 6.042, 0.0], [-15.075, 0.0, 0.0], [0.0, 0.0, 53.76]], "symbols": "S Cu S Sb Sb S Cu S S Cu S Sb Sb S Cu S S Cu S Sb Sb S Cu S S Cu S Sb Sb S Cu S S Cu S Sb Sb S Cu S S Cu S Sb Sb S Cu S S Cu S Sb Sb S Cu S S Cu S Sb Sb S Cu S S Cu S Sb Sb S Cu S S Cu S Sb Sb S Cu S S Cu S Sb Sb S Cu S S Cu S Sb Sb S Cu S S Cu S Sb Sb S Cu S S Cu S Sb Sb S Cu S S Cu S Sb Sb S Cu S S Cu S Sb Sb S Cu S Ti N Ti N Ti N Ti N Ti N Ti N Ti N Ti N Ti N Ti N Ti N Ti N Ti N Ti N Ti N Ti N Ti N Ti N Ti N Ti N Ti N Ti N Ti N Ti N Ti N Ti N Ti N Ti N Ti N Ti N Ti N Ti N Ti N Ti N Ti N Ti N Ti N Ti N Ti N Ti N Ti N Ti N Ti N Ti N Ti N Ti N Ti N Ti N Ti N Ti N Ti N Ti N Ti N Ti N Ti N Ti N Ti N Ti N Ti N Ti N", "substrate_atoms": 128, "positions_from_the_learned_potential_A": [[-10.37, 2.34, 6.96], [-10.36, 4.45, 7.63], [-8.48, 5.47, 8.06], [-8.48, 1.81, 8.61], [-10.37, 4.44, 10.59], [-10.36, 0.79, 11.05], [-8.48, 1.51, 12.11], [-8.48, 3.78, 12.2], [-8.48, 0.76, 14.27], [-8.48, 4.53, 14.35], [-10.36, 3.77, 15.44], [-10.36, 1.37, 15.92], [-8.48, 4.67, 17.75], [-8.48, 2.27, 18.24], [-10.36, 1.52, 19.32], [-10.36, 5.28, 19.41], [-10.36, 2.26, 21.47], [-10.36, 4.54, 21.56], [-8.48, 5.29, 22.64], [-8.48, 1.65, 23.13], [-10.36, 4.39, 24.96], [-10.36, 0.75, 25.45], [-8.48, 1.51, 26.53], [-8.48, 3.78, 26.62], [-8.48, 0.76, 28.68], [-8.48, 4.53, 28.77], [-10.37, 3.79, 29.83], [-10.37, 1.4, 30.28], [-8.47, 4.86, 32.07], [-8.47, 2.68, 33.14], [-10.39, 1.65, 32.95], [-10.28, 5.6, 33.68], [-6.6, 2.34, 6.96], [-6.59, 4.45, 7.63], [-4.71, 5.47, 8.06], [-4.71, 1.81, 8.61], [-6.6, 4.44, 10.59], [-6.6, 0.79, 11.05], [-4.71, 1.51, 12.11], [-4.71, 3.78, 12.2], [-4.71, 0.76, 14.27], [-4.71, 4.53, 14.35], [-6.6, 3.77, 15.44], [-6.6, 1.37, 15.92], [-4.71, 4.67, 17.75], [-4.71, 2.27, 18.24], [-6.6, 1.52, 19.32], [-6.6, 5.28, 19.41], [-6.6, 2.26, 21.47], [-6.6, 4.54, 21.56], [-4.71, 5.29, 22.64], [-4.71, 1.65, 23.13], [-6.6, 4.39, 24.96], [-6.6, 0.75, 25.45], [-4.71, 1.51, 26.53], [-4.71, 3.78, 26.62], [-4.71, 0.76, 28.68], [-4.71, 4.53, 28.77], [-6.59, 3.79, 29.83], [-6.59, 1.4, 30.28], [-4.76, 4.83, 32.1], [-4.67, 2.69, 33.3], [-6.55, 1.65, 32.96], [-6.67, 5.6, 33.68], [-2.83, 2.34, 6.96], [-2.82, 4.45, 7.63], [-0.94, 5.47, 8.06], [-0.94, 1.81, 8.61], [-2.83, 4.44, 10.59], [-2.83, 0.79, 11.05], [-0.94, 1.51, 12.11], [-0.94, 3.78, 12.2], [-0.94, 0.76, 14.27], [-0.94, 4.53, 14.35], [-2.83, 3.77, 15.44], [-2.83, 1.37, 15.92], [-0.94, 4.67, 17.75], [-0.94, 2.27, 18.24], [-2.83, 1.52, 19.32], [-2.83, 5.28, 19.41], [-2.83, 2.26, 21.47], [-2.83, 4.54, 21.56], [-0.94, 5.29, 22.64], [-0.94, 1.65, 23.13], [-2.83, 4.39, 24.96], [-2.83, 0.75, 25.45], [-0.94, 1.51, 26.53], [-0.94, 3.78, 26.62], [-0.94, 0.76, 28.68], [-0.94, 4.53, 28.77], [-2.82, 3.85, 29.92], [-2.81, 1.44, 30.28], [-0.94, 4.81, 32.36], [-0.94, 2.66, 33.55], [-2.78, 1.65, 32.92], [-3.0, 5.63, 33.69], [-14.13, 2.34, 6.96], [-14.13, 4.45, 7.63], [-12.25, 5.47, 8.06], [-12.25, 1.81, 8.61], [-14.14, 4.44, 10.59], [-14.13, 0.79, 11.05], [-12.25, 1.51, 12.11], [-12.25, 3.78, 12.2], [-12.25, 0.76, 14.27], [-12.25, 4.53, 14.35], [-14.13, 3.77, 15.44], [-14.13, 1.37, 15.92], [-12.25, 4.67, 17.75], [-12.25, 2.27, 18.24], [-14.13, 1.52, 19.32], [-14.13, 5.28, 19.41], [-14.13, 2.26, 21.47], [-14.13, 4.54, 21.56], [-12.25, 5.29, 22.64], [-12.25, 1.65, 23.13], [-14.13, 4.39, 24.96], [-14.13, 0.75, 25.45], [-12.25, 1.51, 26.53], [-12.25, 3.78, 26.62], [-12.25, 0.76, 28.68], [-12.25, 4.53, 28.77], [-14.14, 3.85, 29.92], [-14.15, 1.44, 30.28], [-12.18, 4.83, 32.1], [-12.27, 2.69, 33.29], [-14.17, 1.65, 32.92], [-13.95, 5.63, 33.69], [-2.45, 4.14, 46.62], [-3.95, 2.63, 46.8], [-3.96, 2.62, 44.63], [-2.45, 4.14, 44.65], [-2.45, 4.14, 42.56], [-3.96, 2.63, 42.53], [-3.96, 2.62, 40.41], [-2.45, 4.13, 40.46], [-2.46, 4.12, 38.35], [-3.97, 2.62, 38.31], [-3.98, 2.63, 36.29], [-2.44, 4.13, 36.26], [-14.51, 4.14, 46.62], [-0.94, 2.63, 46.8], [-0.94, 2.62, 44.63], [-14.51, 4.14, 44.65], [-14.51, 4.14, 42.56], [-0.94, 2.63, 42.53], [-0.94, 2.62, 40.42], [-14.51, 4.13, 40.46], [-14.51, 4.12, 38.35], [-0.94, 2.62, 38.33], [-0.94, 2.63, 36.28], [-14.52, 4.13, 36.26], [-11.49, 4.14, 46.62], [-13.0, 2.63, 46.8], [-13.0, 2.62, 44.63], [-11.49, 4.14, 44.65], [-11.5, 4.14, 42.56], [-13.0, 2.63, 42.53], [-13.0, 2.63, 40.41], [-11.49, 4.13, 40.45], [-11.5, 4.15, 38.33], [-12.99, 2.62, 38.31], [-12.98, 2.63, 36.29], [-11.51, 4.13, 36.23], [-8.48, 4.14, 46.62], [-9.98, 2.63, 46.8], [-9.99, 2.62, 44.63], [-8.48, 4.14, 44.65], [-8.48, 4.14, 42.56], [-9.99, 2.63, 42.53], [-9.99, 2.62, 40.41], [-8.48, 4.13, 40.45], [-8.48, 4.16, 38.32], [-9.99, 2.62, 38.3], [-9.98, 2.62, 36.31], [-8.48, 4.13, 36.22], [-5.46, 4.14, 46.62], [-6.97, 2.63, 46.8], [-6.97, 2.62, 44.63], [-5.46, 4.14, 44.65], [-5.47, 4.14, 42.56], [-6.97, 2.63, 42.53], [-6.98, 2.62, 40.41], [-5.47, 4.13, 40.45], [-5.47, 4.15, 38.33], [-6.98, 2.62, 38.3], [-6.99, 2.62, 36.31], [-5.45, 4.13, 36.23], [-2.45, 1.11, 46.62], [-3.95, 5.65, 46.8], [-3.96, 5.65, 44.63], [-2.45, 1.11, 44.65], [-2.45, 1.12, 42.56], [-3.96, 5.65, 42.53], [-3.96, 5.65, 40.41], [-2.45, 1.11, 40.46], [-2.46, 1.13, 38.34], [-3.95, 5.65, 38.32], [-3.91, 5.64, 36.3], [-2.44, 1.13, 36.25], [-14.51, 1.11, 46.62], [-0.94, 5.65, 46.8], [-0.94, 5.65, 44.63], [-14.51, 1.11, 44.65], [-14.51, 1.12, 42.56], [-0.94, 5.65, 42.53], [-0.94, 5.65, 40.42], [-14.51, 1.11, 40.46], [-14.51, 1.13, 38.34], [-0.94, 5.65, 38.34], [-0.94, 5.65, 36.37], [-14.52, 1.13, 36.25], [-11.49, 1.11, 46.62], [-13.0, 5.65, 46.8], [-13.0, 5.65, 44.63], [-11.49, 1.11, 44.65], [-11.5, 1.12, 42.56], [-13.0, 5.65, 42.53], [-13.0, 5.65, 40.42], [-11.49, 1.11, 40.45], [-11.5, 1.09, 38.32], [-13.01, 5.65, 38.32], [-13.05, 5.64, 36.29], [-11.51, 1.12, 36.21], [-8.48, 1.11, 46.62], [-9.98, 5.65, 46.8], [-9.99, 5.65, 44.63], [-8.48, 1.11, 44.65], [-8.48, 1.12, 42.56], [-9.99, 5.65, 42.53], [-9.99, 5.65, 40.41], [-8.48, 1.11, 40.44], [-8.48, 1.08, 38.32], [-9.99, 5.64, 38.31], [-10.01, 5.64, 36.25], [-8.48, 1.12, 36.2], [-5.46, 1.11, 46.62], [-6.97, 5.65, 46.8], [-6.97, 5.65, 44.63], [-5.46, 1.11, 44.65], [-5.47, 1.12, 42.56], [-6.97, 5.65, 42.53], [-6.98, 5.65, 40.41], [-5.47, 1.11, 40.45], [-5.47, 1.1, 38.32], [-6.97, 5.64, 38.31], [-6.95, 5.64, 36.26], [-5.45, 1.12, 36.21]], "relaxed_positions_A": [[-10.37, 2.34, 6.96], [-10.36, 4.45, 7.63], [-8.48, 5.47, 8.06], [-8.48, 1.81, 8.61], [-10.37, 4.44, 10.59], [-10.36, 0.79, 11.05], [-8.48, 1.51, 12.11], [-8.48, 3.78, 12.2], [-8.48, 0.76, 14.27], [-8.48, 4.53, 14.35], [-10.36, 3.77, 15.44], [-10.36, 1.37, 15.92], [-8.48, 4.67, 17.75], [-8.48, 2.27, 18.24], [-10.36, 1.52, 19.32], [-10.36, 5.28, 19.41], [-10.36, 2.26, 21.47], [-10.36, 4.54, 21.56], [-8.48, 5.29, 22.64], [-8.48, 1.65, 23.13], [-10.36, 4.39, 24.96], [-10.36, 0.75, 25.45], [-8.48, 1.51, 26.53], [-8.48, 3.78, 26.62], [-8.48, 0.76, 28.68], [-8.48, 4.53, 28.77], [-10.37, 3.8, 29.83], [-10.45, 1.39, 30.17], [-8.48, 4.76, 32.19], [-8.48, 2.6, 33.28], [-10.38, 1.57, 32.85], [-10.3, 5.57, 33.73], [-6.6, 2.34, 6.96], [-6.59, 4.45, 7.63], [-4.71, 5.47, 8.06], [-4.71, 1.81, 8.61], [-6.6, 4.44, 10.59], [-6.6, 0.79, 11.05], [-4.71, 1.51, 12.11], [-4.71, 3.78, 12.2], [-4.71, 0.76, 14.27], [-4.71, 4.53, 14.35], [-6.6, 3.77, 15.44], [-6.6, 1.37, 15.92], [-4.71, 4.67, 17.75], [-4.71, 2.27, 18.24], [-6.6, 1.52, 19.32], [-6.6, 5.28, 19.41], [-6.6, 2.26, 21.47], [-6.6, 4.54, 21.56], [-4.71, 5.29, 22.64], [-4.71, 1.65, 23.13], [-6.6, 4.39, 24.96], [-6.6, 0.75, 25.45], [-4.71, 1.51, 26.53], [-4.71, 3.78, 26.62], [-4.71, 0.76, 28.68], [-4.71, 4.53, 28.77], [-6.59, 3.8, 29.83], [-6.51, 1.39, 30.17], [-4.75, 4.76, 32.17], [-4.74, 2.65, 33.39], [-6.58, 1.57, 32.85], [-6.66, 5.57, 33.73], [-2.83, 2.34, 6.96], [-2.82, 4.45, 7.63], [-0.94, 5.47, 8.06], [-0.94, 1.81, 8.61], [-2.83, 4.44, 10.59], [-2.83, 0.79, 11.05], [-0.94, 1.51, 12.11], [-0.94, 3.78, 12.2], [-0.94, 0.76, 14.27], [-0.94, 4.53, 14.35], [-2.83, 3.77, 15.44], [-2.83, 1.37, 15.92], [-0.94, 4.67, 17.75], [-0.94, 2.27, 18.24], [-2.83, 1.52, 19.32], [-2.83, 5.28, 19.41], [-2.83, 2.26, 21.47], [-2.83, 4.54, 21.56], [-0.94, 5.29, 22.64], [-0.94, 1.65, 23.13], [-2.83, 4.39, 24.96], [-2.83, 0.75, 25.45], [-0.94, 1.51, 26.53], [-0.94, 3.78, 26.62], [-0.94, 0.76, 28.68], [-0.94, 4.53, 28.77], [-2.81, 3.93, 29.96], [-2.39, 1.6, 30.58], [-0.94, 4.65, 32.42], [-0.94, 2.61, 33.78], [-2.82, 1.64, 33.21], [-2.98, 5.56, 33.78], [-14.13, 2.34, 6.96], [-14.13, 4.45, 7.63], [-12.25, 5.47, 8.06], [-12.25, 1.81, 8.61], [-14.14, 4.44, 10.59], [-14.13, 0.79, 11.05], [-12.25, 1.51, 12.11], [-12.25, 3.78, 12.2], [-12.25, 0.76, 14.27], [-12.25, 4.53, 14.35], [-14.13, 3.77, 15.44], [-14.13, 1.37, 15.92], [-12.25, 4.67, 17.75], [-12.25, 2.27, 18.24], [-14.13, 1.52, 19.32], [-14.13, 5.28, 19.41], [-14.13, 2.26, 21.47], [-14.13, 4.54, 21.56], [-12.25, 5.29, 22.64], [-12.25, 1.65, 23.13], [-14.13, 4.39, 24.96], [-14.13, 0.75, 25.45], [-12.25, 1.51, 26.53], [-12.25, 3.78, 26.62], [-12.25, 0.76, 28.68], [-12.25, 4.53, 28.77], [-14.15, 3.93, 29.96], [-14.57, 1.6, 30.58], [-12.21, 4.76, 32.17], [-12.22, 2.65, 33.38], [-14.13, 1.64, 33.21], [-13.98, 5.56, 33.78], [-2.45, 4.11, 46.68], [-3.95, 2.6, 46.86], [-3.96, 2.6, 44.69], [-2.45, 4.11, 44.71], [-2.45, 4.11, 42.62], [-3.96, 2.6, 42.59], [-3.96, 2.6, 40.48], [-2.45, 4.12, 40.53], [-2.46, 4.1, 38.43], [-3.97, 2.6, 38.37], [-3.99, 2.6, 36.36], [-2.44, 4.1, 36.36], [-14.51, 4.11, 46.68], [-0.94, 2.6, 46.86], [-0.94, 2.6, 44.69], [-14.51, 4.11, 44.71], [-14.51, 4.11, 42.62], [-0.94, 2.6, 42.59], [-0.94, 2.6, 40.49], [-14.51, 4.12, 40.53], [-14.5, 4.1, 38.43], [-0.94, 2.6, 38.4], [-0.94, 2.63, 36.36], [-14.52, 4.1, 36.36], [-11.49, 4.11, 46.68], [-13.0, 2.6, 46.86], [-13.0, 2.6, 44.69], [-11.49, 4.11, 44.71], [-11.5, 4.11, 42.62], [-13.0, 2.6, 42.59], [-13.0, 2.6, 40.48], [-11.49, 4.11, 40.52], [-11.5, 4.12, 38.4], [-12.99, 2.6, 38.37], [-12.98, 2.6, 36.36], [-11.51, 4.11, 36.32], [-8.48, 4.11, 46.68], [-9.98, 2.6, 46.86], [-9.99, 2.6, 44.69], [-8.48, 4.11, 44.71], [-8.48, 4.11, 42.62], [-9.99, 2.6, 42.59], [-9.99, 2.6, 40.47], [-8.48, 4.11, 40.51], [-8.48, 4.13, 38.4], [-9.99, 2.6, 38.36], [-9.97, 2.6, 36.37], [-8.48, 4.11, 36.3], [-5.46, 4.11, 46.68], [-6.97, 2.6, 46.86], [-6.97, 2.6, 44.69], [-5.46, 4.11, 44.71], [-5.47, 4.11, 42.62], [-6.97, 2.6, 42.59], [-6.97, 2.6, 40.47], [-5.47, 4.11, 40.52], [-5.46, 4.12, 38.4], [-6.98, 2.6, 38.36], [-6.99, 2.6, 36.37], [-5.46, 4.11, 36.32], [-2.45, 1.09, 46.68], [-3.95, 5.63, 46.86], [-3.96, 5.62, 44.69], [-2.45, 1.09, 44.71], [-2.45, 1.09, 42.62], [-3.96, 5.62, 42.59], [-3.96, 5.63, 40.48], [-2.45, 1.09, 40.52], [-2.46, 1.11, 38.42], [-3.96, 5.63, 38.38], [-3.92, 5.61, 36.36], [-2.44, 1.1, 36.33], [-14.51, 1.09, 46.68], [-0.94, 5.63, 46.86], [-0.94, 5.62, 44.69], [-14.51, 1.09, 44.71], [-14.51, 1.09, 42.62], [-0.94, 5.62, 42.59], [-0.94, 5.63, 40.48], [-14.51, 1.09, 40.52], [-14.5, 1.11, 38.42], [-0.94, 5.63, 38.4], [-0.94, 5.63, 36.44], [-14.52, 1.1, 36.33], [-11.49, 1.09, 46.68], [-13.0, 5.63, 46.86], [-13.0, 5.62, 44.69], [-11.49, 1.09, 44.71], [-11.5, 1.09, 42.62], [-13.0, 5.62, 42.59], [-13.0, 5.63, 40.48], [-11.49, 1.09, 40.51], [-11.5, 1.08, 38.4], [-13.0, 5.63, 38.38], [-13.05, 5.61, 36.36], [-11.51, 1.09, 36.29], [-8.48, 1.09, 46.68], [-9.98, 5.63, 46.86], [-9.99, 5.62, 44.69], [-8.48, 1.09, 44.71], [-8.48, 1.09, 42.62], [-9.99, 5.62, 42.59], [-9.98, 5.62, 40.47], [-8.48, 1.1, 40.51], [-8.48, 1.07, 38.4], [-9.99, 5.62, 38.37], [-10.01, 5.61, 36.33], [-8.48, 1.09, 36.29], [-5.46, 1.09, 46.68], [-6.97, 5.63, 46.86], [-6.97, 5.62, 44.69], [-5.46, 1.09, 44.71], [-5.47, 1.09, 42.62], [-6.97, 5.62, 42.59], [-6.98, 5.62, 40.47], [-5.47, 1.09, 40.51], [-5.47, 1.08, 38.4], [-6.97, 5.62, 38.37], [-6.95, 5.61, 36.33], [-5.46, 1.1, 36.29]], "largest_force_eV_per_A": 0.022}, "run_times": ["structure search with the learned potential PET-MAD and D3 (248 atoms): 417 s on 16 vCPUs (AMD EPYC).", "r²SCAN+rVV10 potentials and edges of a bulk crystal in our DFT code (16 atoms): 7 s on 16 vCPUs (AMD EPYC).", "HSE06 band edges of a bulk crystal in our DFT code (16 atoms): 11 s on 16 vCPUs (AMD EPYC).", "r²SCAN+rVV10 relaxation of a slab in our DFT code, 5 runs (120 to 248 atoms): 96 to 2,713 s each on 16 vCPUs (AMD EPYC, Intel Xeon).", "r²SCAN+rVV10 single point of a slab in our DFT code, 2 runs (248 atoms): 274 to 349 s each on 60 vCPUs (AMD EPYC).", "r²SCAN+rVV10 single point of a slab in our DFT code, 3 runs (120 to 128 atoms): 90 to 242 s each on 16 vCPUs (AMD EPYC)."]}